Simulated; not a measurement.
{"reaction": "NH3 + SiH(OSiH3)3 → H2 + Si(NH2)(OSiH3)3", "site": "SiH(OSiH3)3 stands for a hydride. The surface is silica.", "what": "Exchange. It breaks H–N and Si–H, and makes H–H and Si–N.", "about": "In area-selective deposition, unwanted growth often starts at a few sites or flaws of the surface that should stay bare. This is one first reaction at such a site, of a precursor, a fragment of one, an inhibitor, a co-reactant or a by-product. The second reactant is a small molecule that stands for one site of a surface, and its other groups only cap the bonds that would go on into the solid. It's free in the gas, so it lacks the solid's stiffness, crowding and neighbouring sites, and a cap that bends round and binds can set a value or a trend. Each molecule is taken as a monomer, though some dimerise, as many of Al's do. The entropies and rates are those of two free molecules, so they don't give a chance of sticking to a surface. The reaction was listed by rule, so the same pair may react faster in another way, and its molecules may never have been made. A complex may be held by a cap, and needn't be the lowest. Formulas show which atoms were joined at the start, and no multiple bonds.", "method": {"program": "PySCF 2.15.1, in Gaussian basis sets with density fitting. Elements beyond Kr have scalar-relativistic core potentials, and lighter ones no relativity.", "search": "The learned potential OrbMol-v2 searched each molecule's shapes, conformers and spins. It sought the path from random guesses with the bonds half made, and by drawing the free molecules together, and followed each saddle down on both sides. Isomers of one complex are taken to interconvert freely.", "structures": "The lowest few forms of each molecule and the lowest path's saddles were relaxed in ωB97X-D3(BJ), in def2-TZVP with def2-SVP on C and H. So were that path's intermediates, and the reactants' complex and the deepest one where the potential binds them by over 34 kJ/mol, in one whole spin. That functional also gave the harmonic vibrations (by finite differences), the dipoles, the Mayer bond orders and the Hirshfeld charges, whose free atoms are spherical, spin-restricted Hartree–Fock ones.", "energies": "Single points on those structures in def2-TZVPD, with no counterpoise correction. ωB97M-V is the main method, and each molecule has the spin that is lowest in it. Open shells are unrestricted, and so is a singlet saddle, pair's complex or molecule with a partly filled d shell, where ωB97X-D3(BJ) finds that lower. Those states were tested for stability only in that functional, from which the others start. The d⁰ molecules of Cr, Ru and Os were tested too, unless a doubt says otherwise, but are taken as open shells only where all four functionals prefer that by 8 kJ/mol or more, since exact exchange favours it. Other singlet molecules are restricted and untested. r²SCAN has no exact exchange, and usually puts barriers too low. Spin–orbit coupling is left out, but for the levels of free O, OH and halogen atoms, which are from separate first-order PBE0 runs in our DFT code.", "CCSD(T)": "On restricted Hartree–Fock orbitals with a frozen core, in def2-TZVPP, plus MP2's change on going to def2-QZVPP. It isn't extrapolated to a complete basis. Transition metals' outer s and p shells, and the d shells of Ga to Br and In to I, are correlated in these valence bases with no counterpoise correction, which overbinds their saddles and complexes (by up to 26 kJ/mol, or 39%, in a few tests in MP2).", "thermal_terms": "Ideal gases at 1 bar, of rigid rotors with unscaled harmonic vibrations, each in one conformer. The entropy of modes under about 100 cm⁻¹ is damped by Grimme's formula. All the methods share these terms.", "rates": "Transition-state theory from the free reactants over each saddle, with Eckart's tunnelling. That is in series with their meeting, as hard spheres 5 Å across, and with the products' parting, by detailed balance with such a meeting (or for a single product, with its falling apart at kT/h). They're forward rates, in the limit of high pressure, with any complex in a steady state. An error of 10 kJ/mol changes one eightfold at 300 °C. The shared entropies' error can be tenfold too, and isn't in the spread."}, "known_errors": ["Against measurements on small molecules, ωB97M-V missed three of our five marks. Its reaction enthalpies are off by 7 kJ/mol on average (8%) in 27 cases with no transition metal, which passed, and by 20 (24%) in 14 with one, which missed. Its 16 rates of abstraction are off threefold on average, which passed. Its 12 other rates are off twentyfold, and their changes between like cases by 106%, which missed. The worst are its only two of transition metals: Ti(NMe2)4 with NH3 is ten million times too slow, for no known reason, and Fe(CO)4 with H2, which changes spin, 20,000 times too fast. Its 20 activation energies are off by 7 kJ/mol (42%), which missed. In that order CCSD(T), which lacks that Ti case, is off by 6%, 16%, elevenfold, eightfold and 21%. Four more cases have no calculated rate. Nearly all the rates are of silanes and germanes, and none is of Mo, W, Ru, Rh or Ir, nor of an exchange between centres, a silylation, an addition to an oxo or a transfer of O.", "In 47 random cases with a rate, most of them small, a separate search from other random starts gave one over ten times higher in 1 (2%), by 300,000 times, and over ten times lower in 2.", "DFT refines only the potential's lowest saddle for a stage, unless that fails. ", "No site's model was checked against a measurement on a surface. So a small difference between two sites may be chance."], "molecules": {"NH3": {"spin": "singlet", "reacting_bonds": ["H–N 1.01 Å, order 1.00"], "dipole_D": 1.7, "symmetry_number": 3}, "SiH(OSiH3)3": {"spin": "singlet", "reacting_bonds": ["Si–H 1.47 Å, order 0.97"], "charges_e": ["Si +0.56"], "dipole_D": 0.9, "symmetry_number": 3}, "H2": {"spin": "singlet", "reacting_bonds": ["H–H 0.76 Å, order 1.00"], "dipole_D": 0.0, "symmetry_number": 2}, "Si(NH2)(OSiH3)3": {"spin": "singlet", "reacting_bonds": ["Si–N 1.70 Å, order 1.31"], "charges_e": ["Si +0.58"], "dipole_D": 1.16, "symmetry_number": 1}}, "reaction_enthalpy_at_298_K_kJ_mol": {"ωB97M-V": -64.2, "PW6B95-D3(BJ)": -60.2, "PBE0-D3(BJ)": -59.8, "r²SCAN-D4": -68.4, "CCSD(T)": -62.8, "range": "8.6 kJ/mol, 14% of their mean size", "signs": "agree"}, "of_which_zero_point_kJ_mol": -18.3, "reaction_entropy_at_298_K_J_mol_K": -15.2, "ωB97M-V_reaction_free_energy_at_1_bar_kJ_mol": {"100 °C": -58.5, "200 °C": -57.4, "300 °C": -56.7, "400 °C": -56.2}, "paths": [{"whole_spin": "singlet", "tries": 224, "path": "The lowest found. A lower one may exist.", "stages": [{"imaginary_mode_cm-1": "927i", "enthalpy_over_the_free_reactants_at_298_K_kJ_mol": {"ωB97M-V": 136.9, "PW6B95-D3(BJ)": 136.6, "PBE0-D3(BJ)": 123.3, "r²SCAN-D4": 125.2, "CCSD(T)": 150.2, "range": "26.9 kJ/mol, 20% of their mean size", "signs": "agree"}, "of_which_zero_point_kJ_mol": -1.6, "entropy_at_298_K_J_mol_K": -164.2, "parting": ["H–N 1.13 Å, order 0.62", "Si–H 2.14 Å, order 0.28"], "forming": ["H–H 1.29 Å, order 0.38", "Si–N 1.85 Å, order 0.82"], "charge_on_the_first_reactants_atoms_e": 0.28, "structure_Å": "N 0.00 0.00 0.00; H 0.64 0.40 -0.68; H -0.71 0.68 0.26; H -0.39 -1.03 -0.25; Si -1.52 -2.41 2.38; H -1.04 -3.77 2.09; H -2.57 -1.96 1.42; H -2.14 -2.41 3.73; O -0.30 -1.28 2.52; Si 0.81 -0.85 1.43; H -0.31 -2.22 0.22; O 2.02 -1.82 0.96; Si 1.94 -3.21 0.05; H 3.35 -3.68 0.05; H 1.56 -2.93 -1.36; H 1.10 -4.27 0.65; O 1.57 0.43 2.10; Si 2.98 0.58 2.93; H 3.17 -0.57 3.86; H 4.13 0.64 1.99; H 2.92 1.84 3.70"}]}], "rates": {"°C": [100, 200, 300, 400], "log10_rate_constant_cm3_per_molecule_and_s": {"ωB97M-V": [-33.8, -29.6, -26.8, -24.8], "PW6B95-D3(BJ)": [-33.8, -29.6, -26.8, -24.7], "PBE0-D3(BJ)": [-31.9, -28.1, -25.5, -23.7], "r²SCAN-D4": [-32.2, -28.3, -25.7, -23.9], "CCSD(T)": [-35.7, -31.1, -28.0, -25.8], "range": [3.8, 3.0, 2.5, 2.1]}, "ωB97M-V_log10_chance_per_collision": [-24.6, -20.4, -17.6, -15.6], "ωB97M-V_limited_at_300_°C_by": "a saddle", "ωB97M-V_tunnelling_factor_at_the_highest_saddle": [1.8, 1.4, 1.3, 1.2]}, "run_times": ["search over shapes, conformers and spins, with the learned potential OrbMol-v2, 4 runs (2 to 19 atoms): 12 to 73 s each on 4 vCPUs (AMD EPYC, Intel Xeon).", "ωB97X-D3(BJ) relaxations and vibrations, and single points in four functionals, in PySCF, 2 runs (2 to 4 atoms): 8 to 16 s each on 4 vCPUs (AMD EPYC).", "ωB97X-D3(BJ) relaxations and vibrations, and single points in four functionals, in PySCF (17 atoms): 1,118 s on 8 vCPUs (AMD EPYC).", "ωB97X-D3(BJ) relaxations and vibrations, and single points in four functionals, in PySCF (19 atoms): 1,183 s on 16 vCPUs (AMD EPYC).", "search for a reaction's path, with the learned potential OrbMol-v2, 2 runs (21 atoms): 569 to 841 s each on 16 vCPUs (AMD EPYC).", "ωB97X-D3(BJ) saddle search and vibrations, and single points in four functionals, in PySCF (21 atoms): 1,036 s on 16 vCPUs (AMD EPYC).", "CCSD(T) in a triple-zeta basis, and MP2 in that and a quadruple-zeta one, in PySCF, 2 runs (19 to 21 atoms): 2,219 to 3,245 s each on 32 vCPUs (AMD EPYC).", "CCSD(T) in a triple-zeta basis, and MP2 in that and a quadruple-zeta one, in PySCF, 2 runs (2 to 4 atoms): 4 to 8 s each on 4 vCPUs (AMD EPYC).", "CCSD(T) in a triple-zeta basis, and MP2 in that and a quadruple-zeta one, in PySCF (17 atoms): 1,438 s on 16 vCPUs (AMD EPYC)."]}